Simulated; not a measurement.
{"formula": "La5Gd3O12", "space_group": "P1", "property": "effective masses", "method": {"name": "r²SCAN without spin–orbit coupling or phonons, as the bare bands' conductivity masses, averaged over each edge's carriers at 300 K", "program": "The DFT code and BoltzTraP2 26.3.1", "known_error": "We have no test on magnets or on bands as narrow as its holes', whose masses depend strongly on the functional, and whose real carriers often hop as small polarons."}, "notes": ["A carrier's mass is the harmonic mean over directions.", "The distance to the next band is the least at one k-point, among the states within 0.1 eV of the edge.", "A density-of-states mass is that of one band with both spins which would hold as many carriers.", "Spin–orbit coupling on its heavy atoms can change the masses markedly.", "The moments are held in their order, which a real crystal may have lost at 300 K. Another order, even of nearly the same energy, can halve or double a heavy mass.", "Coordinates of k are in the reciprocal axes of the conventional cell.", "The remaining notes are on the crystal's structure and ground state.", "The gap in r²SCAN is typically 20 to 30% too narrow, by our tests.", "r²SCAN can choose the wrong magnetic order, or give one to a crystal that really has none."], "caution": "The crystal's structure or ground state is in some doubt; see the notes after the results.", "values": {"electron_mass_mₑ": 0.74, "electron_masses_by_direction_mₑ": {"at 18° from [111]": 0.73, "at 16° from [01−1]": 0.74, "at 3° from [1−1−1]": 0.75}, "electron_density_of_states_mass_mₑ": 0.55, "effective_density_of_conduction_states_at_300_K_per_cm3": 1e+19, "conduction_bottom_at": "Γ", "distance_to_the_next_conduction_band_of_its_spin_eV": 0.28, "distance_to_the_conduction_bottom_of_the_other_spin_eV": 0.03, "hole_mass_mₑ": 7.6, "hole_masses_by_direction_mₑ": {"at 3° from [011]": 4.1, "at 20° from the normal to the bc plane": 12, "at 20° from [01−1]": 14}, "hole_density_of_states_mass_mₑ": 6.0, "effective_density_of_valence_states_at_300_K_per_cm3": 3.7e+20, "valence_top_at": "near k = (0.25, −0.25, 0.25)", "distance_to_the_next_valence_band_of_its_spin_eV": 0.0, "distance_to_the_valence_top_of_the_other_spin_eV": 0.06}, "structure": {"cell": {"a": 9.636, "b": 9.663, "c": 9.665, "alpha": 109.42, "beta": 109.34, "gamma": 109.43}, "sites": [["La", "1a", 0, 0, 0], ["La", "1a", 0.0011, 0.5035, 0.5103], ["La", "1a", 0.2249, 0.7523, 0.9771], ["La", "1a", 0.2512, 0.47, 0.2298], ["La", "1a", 0.4983, 0.4943, 0.0012], ["La", "1a", 0.5083, 0.0131, 0.5176], ["La", "1a", 0.7235, 0.7509, 0.4815], ["La", "1a", 0.7535, 0.0331, 0.2878], ["La", "1a", 0.7743, 0.25, 0.0316], ["La", "1a", 0.9771, 0.7293, 0.2574], ["Gd", "1a", 0.0337, 0.2824, 0.7562], ["Gd", "1a", 0.253, 0.9751, 0.7284], ["Gd", "1a", 0.2839, 0.2553, 0.5397], ["Gd", "1a", 0.4691, 0.221, 0.2594], ["Gd", "1a", 0.5277, 0.7785, 0.7553], ["Gd", "1a", 0.7481, 0.531, 0.7828], ["O", "1a", 0.0074, 0.7678, 0.036], ["O", "1a", 0.0354, 0.5123, 0.275], ["O", "1a", 0.038, 0.2647, 0.5016], ["O", "1a", 0.2299, 0.2359, 0.2793], ["O", "1a", 0.2362, 0.9858, 0.4755], ["O", "1a", 0.2543, 0.0233, 0.9809], ["O", "1a", 0.2531, 0.2258, 0.7697], ["O", "1a", 0.2676, 0.5336, 0.0121], ["O", "1a", 0.2748, 0.7352, 0.7477], ["O", "1a", 0.4633, 0.7354, 0.4875], ["O", "1a", 0.4729, 0.9697, 0.2443], ["O", "1a", 0.4844, 0.5283, 0.7579], ["O", "1a", 0.5117, 0.4659, 0.2493], ["O", "1a", 0.5194, 0.0343, 0.7762], ["O", "1a", 0.5408, 0.2814, 0.5357], ["O", "1a", 0.7252, 0.2722, 0.267], ["O", "1a", 0.7308, 0.4627, 0.9826], ["O", "1a", 0.7402, 0.767, 0.2363], ["O", "1a", 0.75, 0.9827, 0.0246], ["O", "1a", 0.7629, 0.7518, 0.7376], ["O", "1a", 0.78, 0.0372, 0.5543], ["O", "1a", 0.9544, 0.4812, 0.7371], ["O", "1a", 0.9855, 0.7556, 0.5299], ["O", "1a", 0.9888, 0.2316, 0.9602]], "relaxed_in": "r²SCAN", "starting_structure": "a guess, made by putting other elements into another crystal's structure, and relaxing or resizing it with learned potentials"}, "ground_state": {"method": "r²SCAN", "program": "dft", "energy_above_hull_meV_per_atom": 14, "magnetic_order": "ferrimagnetic", "kind_of_order_is_decided_in_this_method": false}, "notes_on_the_results": {"notes": ["The remaining notes are on the crystal's structure and ground state.", "The magnetic order is undecided, since the lowest states are too close to rank with confidence.", "The gap depends on the order: in r²SCAN and on the same k-points, another state, with opposed spins and no net moment, has a gap that is 0.06 eV wider."]}, "run_times": {"this_property": ["r²SCAN single point with band energies, 10 runs (40 atoms, 4×4×4 k-mesh, spin-polarised): from 2.1 min (bands at 1 k-point) to 7.1 min (bands at 160 k-points) on 16 vCPUs (AMD EPYC), summing to 59 min.", "BoltzTraP2, band interpolation and Boltzmann transport (40 atoms, 40 bands, 558 irreducible k-points): 12 s on 4 vCPUs (Intel Xeon).", "Together these used 16 vCPU-hours."]}}